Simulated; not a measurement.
{"material": "P4/nmm SmSF(001) on R-3 CaSnF₆(11-20)", "family": "junctions of semiconductors and insulators", "design": {"substrate": "CaSnF6", "film": "SmSF", "fit": 1}, "method": "One abrupt interface between two stoichiometric slabs in vacuum, at 0 K, with the film strained to the substrate. Indices are on the axes of each space group's standard setting. Each crystal was relaxed beforehand in r²SCAN+rVV10 in VASP. The learned potential PET-MAD ranked its faces and endings, and with D3 chose the arrangement, and but for magnetic metals and some other magnets set the film's thinning and inner displacements and each slab's far face, which DFT holds as they are. r²SCAN+rVV10 in our DFT code (PAW, 480 eV, dipole correction) relaxed up to 6 Å on each side of the interface, and the same atoms of each slab alone, for up to three pairs of endings. The values are those of the pair with the highest work of separation less the cost of its two cuts, which is the potential's less what the bare slabs gain in DFT. Band edges are those of the unstrained bulk crystals in HSE06, plus any spin–orbit shift from r²SCAN in VASP, lined up by the atoms' potentials in each slab's middle, and followed to the interface along any field there.", "check_against_measurements": {"summary": "The valence offsets were compared with published measurements on 103 pairs, whatever face was measured, and the conduction offsets on 40, many of them derived from measured gaps. They were 0.91 and 0.93 eV off (root mean square). Half of the valence offsets were within 0.38 eV, but 19 missed by over 1 eV, and the worst by 3.9 eV. Sorted afterwards, those with a face that is said to be made neutral by a partly filled plane, or with a warning of a field, did no better than predicting no change, and those with a gap of over 6 eV were about 1.2 eV off. The work and the dipole are unchecked. About a fifth of the library was added after this comparison: most of its magnets, ordered alloys and semimetals, every crystal of over 24 atoms, and those with Pr, Nd or a noble gas.", "properties": {"valence offset": {"bar": "missed, with a mean error in a change of 0.92 eV, against a bar of 0.35 and 1.76 for predicting no change", "least_change_taken_as_resolved": "0.95 eV"}, "conduction offset": {"bar": "missed, with a mean error in a change of 0.70 eV, against a bar of 0.35 and 1.42 for predicting no change", "least_change_taken_as_resolved": "0.95 eV"}}}, "known_limit": "Where our DFT code holds a lanthanide's 4f shell in the core, it uses pslibrary's PAW files with an added f projector. That projector was set by agreement with VASP, so a repeat in VASP isn't wholly independent. Our DFT code often warns that a k-mesh, which is shifted off Γ, lacks the crystal's symmetry. For 107 bulk crystals with that warning, the HSE06 gaps were within 0.1 eV of VASP's. Its effect on the slabs is untested.", "warnings": ["The 4f electrons of Sm are held in the core, as for a trivalent atom, by pslibrary's PAW files with an added f projector that was set by agreement with VASP.", "Nothing tests how far the two crystals would react in time, or whether this interface could be grown. Other faces, endings or oxygen contents can give very different values."], "caution": "Some of these results are doubtful; see the notes after them.", "substrate": {"formula": "CaSnF6", "space_group": "R-3", "lattice_lengths_A": [5.176, 5.176, 15.222], "face": "(11-20)", "cells_in_the_ending": 1, "outer_planes_before_relaxing": "F, F₂ at 0.8 Å, CaSn at 1.6 Å, F₃ at 2.5 Å (the cut goes through a plane of F₃, and leaves it partly filled, with F)", "on_the_relaxed_bare_face": "each element's outermost atom lies at a depth of 0.0 Å for F, 1.7 Å for Sn and 2.0 Å for Ca", "hse06_gap_eV": 7.97, "r2scan_rvv10_gap_without_spin_orbit_coupling_eV": 6.47, "spin_orbit_coupling_included": true, "bare_ionisation_energy_eV": 11.55, "bare_electron_affinity_eV": 3.58}, "film": {"formula": "SmSF", "space_group": "P4/nmm", "lattice_lengths_A": [3.866, 3.866, 6.854], "face": "(001)", "cells_in_the_ending": 1, "outer_planes_before_relaxing": "S, Sm at 0.9 Å, F₂ at 2.4 Å", "on_the_relaxed_bare_face": "each element's outermost atom lies at a depth of 0.0 Å for S, 1.0 Å for Sm and 2.5 Å for F", "note": "The lattice lengths are the unstrained crystal's, and the bare levels the strained film's.", "hse06_gap_eV": 2.04, "r2scan_rvv10_gap_without_spin_orbit_coupling_eV": 1.6, "spin_orbit_coupling_included": true, "bare_ionisation_energy_eV": 7.11, "bare_electron_affinity_eV": 5.07}, "fit": "6 cells of SmSF(001) on 2 of CaSnF₆(11-20), with [120] along [1-100], in 91.0 Å² and 220 atoms; the film is strained by +4.9% and −3.3% in the plane and −0.4% along its normal", "values": {"valence_offset_eV": 3.77, "conduction_offset_eV": -2.16, "work_of_separation_J_per_m2": 0.92, "shortest_distance_across_A": 2.15, "interface_dipole_eV": -0.67, "alignment": "straddling (type I), with the lower conduction edge in SmSF and the higher valence edge in SmSF"}, "standard_errors": {}, "definitions": {"valence_offset_eV": "The film's valence edge less the substrate's.", "conduction_offset_eV": "The film's conduction edge less the substrate's.", "work_of_separation_J_per_m2": "The energy to part the interface into two relaxed slabs, with the film still strained.", "shortest_distance_across_A": "The shortest distance between an atom of the substrate and one of the film.", "interface_dipole_eV": "How far joining raises the film's levels against the substrate's, from where a common vacuum level puts them."}, "search": ["the learned potential PET-MAD, with D3's dispersion, relaxed 32 placings, and has a work of separation of 1.09 J/m² for this one", "CaSnF₆ ends, before relaxing and in one cell of its face, in F, F₂ at 0.8 Å, CaSn at 1.6 Å, F₃ at 2.5 Å (the cut goes through a plane of F₃, and leaves it partly filled, with F)", "SmSF ends, before relaxing and in one cell of its face, in S, Sm at 0.9 Å, F₂ at 2.4 Å", "the potential has no spin, and was given Y in place of Sm"], "other_endings": [], "bonding": "shortest distance across 2.15 Å (Sm–F, the film's atom first); contacts within 1.17 times their covalent radii and 0.7 Å of both atoms' shortest: Sm–F 5.5 per nm² at 2.15–2.54 Å, S–Sn 2.2 per nm² at 2.43–2.54 Å, S–Ca 3.3 per nm² at 2.83–3.21 Å", "structure": {"cell_A": [[-4.55, 7.725, 0.0], [-7.227, -7.725, 0.0], [0.0, 0.0, 50.4]], "symbols": "F F F Ca Sn F F F F F F Ca Sn F F F F F F Ca Sn F F F F F F Ca Sn F F F F F F Ca Sn F F F F F F Ca Sn F F F F F F Ca Sn F F F F F F Ca Sn F F F F F F Ca Sn F F F F F F Ca Sn F F F F F F Ca Sn F F F F F F Ca Sn F F F F F F Ca Sn F F F F F F Ca Sn F F F S Sm F F Sm S S Sm F F Sm S S Sm F F Sm S S Sm F F Sm S S Sm F F Sm S S Sm F F Sm S S Sm F F Sm S S Sm F F Sm S S Sm F F Sm S S Sm F F Sm S S Sm F F Sm S S Sm F F Sm S S Sm F F Sm S S Sm F F Sm S S Sm F F Sm S S Sm F F Sm S S Sm F F Sm S S Sm F F Sm S", "substrate_atoms": 112, "positions_from_the_learned_potential_A": [[-7.37, -5.44, 6.53], [-3.47, 3.15, 6.97], [-6.38, -2.2, 6.96], [-7.26, -7.55, 7.69], [-5.15, 3.66, 7.75], [-5.34, 1.98, 8.88], [-8.24, -3.5, 8.46], [-9.89, -0.5, 8.58], [-4.21, 4.42, 9.33], [-7.21, -0.6, 9.28], [-2.58, 1.72, 9.46], [-2.29, 3.78, 10.26], [-8.86, -0.04, 10.23], [-9.12, -1.85, 10.94], [-4.62, 0.51, 11.13], [-7.6, -4.46, 11.36], [-1.89, 0.48, 11.8], [-3.51, 3.27, 12.12], [-6.25, -2.08, 12.12], [-4.55, 7.73, 12.92], [-5.22, 3.86, 12.92], [-5.52, 2.08, 13.71], [-8.26, -3.27, 13.72], [-9.84, -0.59, 13.91], [-4.21, 4.45, 14.51], [-7.13, -0.6, 14.7], [-2.64, 1.79, 14.71], [-2.28, 3.86, 15.51], [-8.83, -0.0, 15.51], [-9.14, -1.79, 16.3], [-4.65, 0.6, 16.31], [-7.57, -4.45, 16.5], [-1.94, 0.59, 17.1], [-3.51, 3.27, 17.29], [-6.25, -2.08, 17.3], [-4.55, 7.73, 18.09], [-5.22, 3.86, 18.09], [-5.45, 2.06, 18.86], [-8.22, -3.28, 19.0], [-9.86, -0.51, 19.29], [-4.21, 4.51, 19.67], [-7.06, -0.58, 19.94], [-2.49, 1.85, 19.79], [-2.37, 3.9, 20.71], [-8.73, -0.04, 20.84], [-8.95, -1.86, 21.54], [-4.6, 0.81, 21.25], [-7.91, -4.37, 22.11], [-2.08, 0.64, 22.2], [-3.69, 3.87, 22.6], [-5.95, -2.34, 22.34], [-5.46, -0.24, 22.98], [-5.57, 3.92, 23.22], [-4.75, 1.98, 24.05], [-7.67, -2.39, 24.26], [-4.5, 5.65, 24.44], [-6.03, 2.28, 6.53], [-4.81, -4.58, 6.97], [-5.04, 5.52, 6.96], [-5.92, 0.17, 7.69], [-6.49, -4.07, 7.75], [-6.68, -5.74, 8.88], [-6.9, 4.22, 8.46], [-4.0, -0.5, 8.58], [-5.55, -3.3, 9.33], [-1.32, -0.6, 9.28], [-8.46, 1.72, 9.46], [-8.17, 3.78, 10.26], [-2.97, -0.04, 10.23], [-3.23, -1.85, 10.94], [-10.51, 0.51, 11.13], [-6.26, 3.27, 11.36], [-7.78, 0.48, 11.8], [-4.85, -4.46, 12.12], [-4.91, 5.65, 12.12], [-5.89, -0.0, 12.92], [-6.56, -3.86, 12.92], [-6.86, -5.65, 13.71], [-6.93, 4.46, 13.72], [-3.95, -0.59, 13.91], [-5.55, -3.27, 14.51], [-1.24, -0.6, 14.7], [-8.53, 1.79, 14.71], [-8.16, 3.86, 15.51], [-2.94, -0.0, 15.51], [-3.25, -1.79, 16.3], [-10.54, 0.6, 16.31], [-6.23, 3.27, 16.5], [-7.82, 0.59, 17.1], [-4.85, -4.46, 17.29], [-4.91, 5.65, 17.3], [-5.89, -0.0, 18.09], [-6.56, -3.86, 18.09], [-6.85, -5.65, 18.89], [-6.89, 4.39, 19.03], [-3.86, -0.53, 18.89], [-5.5, -3.34, 19.69], [-1.18, -0.6, 19.91], [-8.49, 1.77, 20.16], [-3.62, -3.85, 20.89], [-2.93, 0.07, 20.49], [-3.58, -1.57, 21.37], [-10.42, 0.33, 21.83], [-6.02, 2.97, 21.55], [-7.59, 0.37, 22.43], [-5.21, -4.92, 22.38], [-5.67, 5.68, 22.29], [-0.27, -0.16, 23.22], [-6.53, -3.9, 23.39], [-7.39, -5.7, 24.24], [-7.59, 4.0, 23.13], [-4.22, -1.58, 24.36], [-4.23, 1.93, 43.87], [-2.42, 3.85, 42.94], [-2.26, 1.92, 41.46], [-4.39, 3.86, 41.44], [-4.24, 1.93, 39.95], [-2.43, 3.85, 39.14], [-4.23, 1.92, 37.13], [-2.43, 3.85, 36.27], [-2.27, 1.92, 34.73], [-4.39, 3.85, 34.71], [-4.23, 1.92, 33.17], [-2.43, 3.85, 32.31], [-4.23, 1.92, 30.3], [-2.43, 3.83, 29.46], [-2.24, 1.87, 28.06], [-4.43, 3.85, 28.02], [-4.24, 1.9, 26.27], [-2.44, 3.77, 25.73], [-7.84, -1.93, 43.87], [-6.03, -0.01, 42.94], [-5.88, -1.94, 41.46], [-8.0, -0.0, 41.44], [-7.85, -1.94, 39.95], [-6.04, -0.01, 39.14], [-7.85, -1.94, 37.13], [-6.04, -0.01, 36.27], [-5.88, -1.94, 34.73], [-8.0, -0.01, 34.71], [-7.85, -1.94, 33.17], [-6.04, -0.01, 32.31], [-7.85, -1.94, 30.3], [-6.03, -0.02, 29.46], [-5.86, -1.96, 27.95], [-8.06, -0.01, 28.05], [-7.98, -1.93, 26.4], [-6.26, 0.07, 25.69], [-8.16, 1.93, 43.87], [-6.34, 3.85, 42.94], [-6.19, 1.92, 41.46], [-3.76, -3.87, 41.44], [-8.17, 1.93, 39.95], [-6.35, 3.85, 39.14], [-8.16, 1.92, 37.13], [-6.35, 3.85, 36.27], [-6.2, 1.92, 34.73], [-3.77, -3.87, 34.71], [-8.16, 1.92, 33.17], [-6.35, 3.85, 32.31], [-8.16, 1.92, 30.3], [-6.35, 3.85, 29.49], [-6.23, 1.95, 28.02], [-3.76, -3.87, 27.91], [-8.17, 1.84, 26.59], [-6.32, 3.82, 25.63], [-3.92, -1.93, 43.87], [-2.11, -0.01, 42.94], [-1.95, -1.94, 41.46], [-4.08, -0.0, 41.44], [-3.93, -1.94, 39.95], [-2.11, -0.01, 39.14], [-3.92, -1.94, 37.13], [-2.11, -0.01, 36.27], [-1.96, -1.94, 34.73], [-4.08, -0.01, 34.71], [-3.92, -1.94, 33.17], [-2.11, -0.01, 32.31], [-3.92, -1.94, 30.3], [-2.12, -0.01, 29.48], [-1.95, -1.95, 27.98], [-4.09, 0.01, 27.92], [-3.91, -1.85, 26.4], [-2.07, 0.04, 25.6], [-4.54, 5.79, 43.87], [-9.96, -0.01, 42.94], [-9.8, -1.94, 41.46], [-0.15, -0.0, 41.44], [-4.55, 5.79, 39.95], [-9.97, -0.01, 39.14], [-4.54, 5.78, 37.13], [-9.97, -0.01, 36.27], [-9.81, -1.94, 34.73], [-0.15, -0.01, 34.71], [-4.55, 5.78, 33.17], [-9.97, -0.01, 32.31], [-4.54, 5.78, 30.3], [-9.98, 0.0, 29.52], [-9.81, -1.93, 28.02], [-0.13, -0.01, 28.01], [-4.49, 5.77, 26.58], [-9.94, -0.01, 25.61], [-7.53, -5.8, 43.87], [-5.72, -3.87, 42.94], [-5.56, -5.8, 41.46], [-7.69, -3.87, 41.44], [-7.54, -5.8, 39.95], [-5.73, -3.87, 39.14], [-7.53, -5.8, 37.13], [-5.73, -3.87, 36.27], [-5.57, -5.8, 34.73], [-7.69, -3.87, 34.71], [-7.54, -5.8, 33.17], [-5.73, -3.87, 32.31], [-7.53, -5.8, 30.3], [-5.74, -3.85, 29.48], [-5.58, -5.77, 28.0], [-7.64, -3.87, 27.97], [-7.61, -5.81, 26.51], [-5.58, -3.97, 25.61]], "relaxed_positions_A": [[-7.37, -5.44, 6.53], [-3.47, 3.15, 6.97], [-6.38, -2.2, 6.96], [-7.26, -7.55, 7.69], [-5.15, 3.66, 7.75], [-5.34, 1.98, 8.88], [-8.24, -3.5, 8.46], [-9.89, -0.5, 8.58], [-4.21, 4.42, 9.33], [-7.21, -0.6, 9.28], [-2.58, 1.72, 9.46], [-2.29, 3.78, 10.26], [-8.86, -0.04, 10.23], [-9.12, -1.85, 10.94], [-4.62, 0.51, 11.13], [-7.6, -4.46, 11.36], [-1.89, 0.48, 11.8], [-3.51, 3.27, 12.12], [-6.25, -2.08, 12.12], [-4.55, 7.73, 12.92], [-5.22, 3.86, 12.92], [-5.52, 2.08, 13.71], [-8.26, -3.27, 13.72], [-9.84, -0.59, 13.91], [-4.21, 4.45, 14.51], [-7.13, -0.6, 14.7], [-2.64, 1.79, 14.71], [-2.28, 3.86, 15.51], [-8.83, 0.0, 15.51], [-9.14, -1.79, 16.3], [-4.65, 0.6, 16.31], [-7.57, -4.45, 16.5], [-1.94, 0.59, 17.1], [-3.51, 3.27, 17.29], [-6.25, -2.08, 17.3], [-4.55, 7.73, 18.09], [-5.22, 3.86, 18.09], [-5.44, 2.06, 18.83], [-8.23, -3.29, 18.97], [-9.86, -0.51, 19.26], [-4.2, 4.52, 19.64], [-7.09, -0.59, 19.89], [-2.51, 1.85, 19.78], [-2.37, 3.9, 20.71], [-8.75, -0.04, 20.82], [-8.96, -1.86, 21.51], [-4.64, 0.76, 21.2], [-7.9, -4.36, 22.05], [-2.09, 0.63, 22.18], [-3.68, 3.88, 22.55], [-5.94, -2.37, 22.3], [-5.46, -0.26, 22.98], [-5.54, 3.88, 23.22], [-4.83, 1.99, 23.94], [-7.65, -2.39, 24.2], [-4.51, 5.61, 24.38], [-6.03, 2.28, 6.53], [-4.81, -4.58, 6.97], [-5.04, 5.52, 6.96], [-5.92, 0.17, 7.69], [-6.49, -4.07, 7.75], [-6.68, -5.74, 8.88], [-6.9, 4.22, 8.46], [-4.0, -0.5, 8.58], [-5.55, -3.3, 9.33], [-1.32, -0.6, 9.28], [-8.46, 1.72, 9.46], [-8.17, 3.78, 10.26], [-2.97, -0.04, 10.23], [-3.23, -1.85, 10.94], [-10.51, 0.51, 11.13], [-6.26, 3.27, 11.36], [-7.78, 0.48, 11.8], [-4.85, -4.46, 12.12], [-4.91, 5.65, 12.12], [-5.89, 0.0, 12.92], [-6.56, -3.86, 12.92], [-6.86, -5.65, 13.71], [-6.93, 4.46, 13.72], [-3.95, -0.59, 13.91], [-5.55, -3.27, 14.51], [-1.24, -0.6, 14.7], [-8.53, 1.79, 14.71], [-8.16, 3.86, 15.51], [-2.94, 0.0, 15.51], [-3.25, -1.79, 16.3], [-10.54, 0.6, 16.31], [-6.23, 3.27, 16.5], [-7.82, 0.59, 17.1], [-4.85, -4.46, 17.29], [-4.91, 5.65, 17.3], [-5.89, 0.0, 18.09], [-6.56, -3.86, 18.09], [-6.85, -5.65, 18.87], [-6.9, 4.38, 19.0], [-3.85, -0.53, 18.86], [-5.49, -3.34, 19.67], [-1.2, -0.6, 19.88], [-8.5, 1.77, 20.12], [-3.6, -3.86, 20.9], [-2.94, 0.07, 20.48], [-3.59, -1.59, 21.33], [-10.45, 0.33, 21.78], [-6.0, 3.01, 21.49], [-7.59, 0.38, 22.38], [-5.22, -4.91, 22.35], [-5.69, 5.64, 22.26], [-0.28, -0.19, 23.19], [-6.55, -3.91, 23.37], [-7.37, -5.71, 24.17], [-7.56, 3.91, 23.12], [-4.21, -1.62, 24.3], [-4.22, 1.91, 44.01], [-2.41, 3.83, 43.08], [-2.26, 1.9, 41.6], [-4.38, 3.83, 41.59], [-4.23, 1.9, 40.09], [-2.42, 3.83, 39.29], [-4.23, 1.9, 37.27], [-2.42, 3.83, 36.41], [-2.26, 1.9, 34.88], [-4.38, 3.83, 34.86], [-4.23, 1.9, 33.32], [-2.42, 3.83, 32.46], [-4.23, 1.9, 30.44], [-2.42, 3.81, 29.57], [-2.26, 1.86, 28.09], [-4.41, 3.81, 28.07], [-4.22, 1.9, 26.41], [-2.43, 3.75, 25.68], [-7.84, -1.96, 44.01], [-6.03, -0.03, 43.08], [-5.87, -1.96, 41.6], [-7.99, -0.03, 41.59], [-7.85, -1.96, 40.09], [-6.03, -0.03, 39.29], [-7.84, -1.96, 37.27], [-6.03, -0.03, 36.41], [-5.88, -1.97, 34.88], [-8.0, -0.03, 34.86], [-7.84, -1.96, 33.32], [-6.03, -0.03, 32.46], [-7.84, -1.96, 30.44], [-6.02, -0.04, 29.56], [-5.87, -1.99, 28.01], [-8.04, -0.04, 28.09], [-7.93, -1.97, 26.45], [-6.2, 0.04, 25.7], [-8.15, 1.91, 44.01], [-6.34, 3.83, 43.08], [-6.18, 1.9, 41.6], [-3.76, -3.89, 41.59], [-8.16, 1.9, 40.09], [-6.35, 3.83, 39.29], [-8.15, 1.9, 37.27], [-6.35, 3.83, 36.41], [-6.19, 1.9, 34.88], [-3.76, -3.9, 34.86], [-8.15, 1.9, 33.32], [-6.35, 3.83, 32.46], [-8.15, 1.9, 30.44], [-6.35, 3.83, 29.59], [-6.2, 1.92, 28.07], [-3.76, -3.89, 27.98], [-8.16, 1.83, 26.61], [-6.32, 3.81, 25.64], [-3.91, -1.96, 44.01], [-2.1, -0.03, 43.08], [-1.94, -1.96, 41.6], [-4.07, -0.03, 41.59], [-3.92, -1.96, 40.09], [-2.11, -0.03, 39.29], [-3.91, -1.96, 37.27], [-2.11, -0.03, 36.41], [-1.95, -1.97, 34.88], [-4.07, -0.03, 34.86], [-3.92, -1.96, 33.32], [-2.11, -0.03, 32.46], [-3.91, -1.96, 30.44], [-2.11, -0.04, 29.58], [-1.95, -1.97, 28.04], [-4.08, -0.01, 28.0], [-3.91, -1.87, 26.42], [-2.06, 0.01, 25.58], [-4.54, 5.77, 44.01], [-9.95, -0.03, 43.08], [-9.8, -1.96, 41.6], [-0.14, -0.03, 41.59], [-4.55, 5.77, 40.09], [-9.96, -0.03, 39.29], [-4.54, 5.76, 37.27], [-9.96, -0.03, 36.41], [-9.8, -1.97, 34.88], [-0.14, -0.03, 34.86], [-4.54, 5.76, 33.32], [-9.96, -0.03, 32.46], [-4.54, 5.76, 30.44], [-9.97, -0.03, 29.62], [-9.8, -1.96, 28.08], [-0.13, -0.02, 28.07], [-4.48, 5.76, 26.59], [-9.93, -0.02, 25.58], [-7.53, -5.82, 44.01], [-5.71, -3.9, 43.08], [-5.56, -5.83, 41.6], [-7.68, -3.89, 41.59], [-7.53, -5.82, 40.09], [-5.72, -3.9, 39.29], [-7.53, -5.83, 37.27], [-5.72, -3.9, 36.41], [-5.57, -5.83, 34.88], [-7.68, -3.9, 34.86], [-7.53, -5.83, 33.32], [-5.72, -3.9, 32.46], [-7.53, -5.83, 30.44], [-5.73, -3.88, 29.59], [-5.57, -5.8, 28.06], [-7.65, -3.89, 28.03], [-7.57, -5.84, 26.54], [-5.62, -3.97, 25.61]], "largest_force_eV_per_A": 0.116}, "notes_on_the_results": {"warnings": ["CaSnF₆'s bare levels, and so the dipole, are those of its partly filled plane, and may be far from a real surface's. So may the line-up, where the crystals hardly bond.", "The joined cell has rearranged, moving an atom of F in CaSnF₆ by 2.2 Å, and another search could end elsewhere.", "The crystals have begun to react or mix, and the values include that. These atoms have lost at least half of their shortest bonds to their own crystal, and are bonded to the other: 1 F of CaSnF₆ (from Sn to Sm)."]}, "run_times": ["structure search with the learned potential PET-MAD and D3 (220 atoms): 501 s on 16 vCPUs (AMD EPYC).", "r²SCAN+rVV10 potentials and edges of a bulk crystal in our DFT code, 2 runs (6 to 8 atoms): 4 to 6 s each on 16 vCPUs (AMD EPYC).", "HSE06 band edges of a bulk crystal in our DFT code (8 atoms): 7 s on 16 vCPUs (AMD EPYC).", "HSE06 band edges of a bulk crystal in our DFT code (6 atoms): 72 s on 16 vCPUs (Intel Xeon).", "r²SCAN+rVV10 relaxation of a slab in our DFT code, 3 runs (108 to 220 atoms): 108 to 1,356 s each on 16 vCPUs (Intel Xeon).", "r²SCAN+rVV10 single point of a slab in our DFT code, 3 runs (108 to 220 atoms): 96 to 273 s each on 16 vCPUs (AMD EPYC, Intel Xeon)."]}